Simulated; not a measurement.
{"material": "I4/mmm Ca₂ZnN₂(001) on Fm-3m HfO₂(111)", "family": "junctions of semiconductors and insulators", "design": {"substrate": "HfO2 Fm-3m", "film": "Ca2ZnN2", "fit": 1}, "method": "One abrupt interface between two stoichiometric slabs in vacuum, at 0 K, with the film strained to the substrate. Indices are on the axes of each space group's standard setting. Each crystal was relaxed beforehand in r²SCAN+rVV10 in VASP. The learned potential PET-MAD ranked its faces and endings, and with D3 chose the arrangement, and but for magnetic metals and some other magnets set the film's thinning and inner displacements and each slab's far face, which DFT holds as they are. r²SCAN+rVV10 in our DFT code (PAW, 480 eV, dipole correction) relaxed up to 6 Å on each side of the interface, and the same atoms of each slab alone, for up to three pairs of endings. The values are those of the pair with the highest work of separation less the cost of its two cuts, which is the potential's less what the bare slabs gain in DFT. Band edges are those of the unstrained bulk crystals in HSE06, plus any spin–orbit shift from r²SCAN in VASP, lined up by the atoms' potentials in each slab's middle, and followed to the interface along any field there.", "check_against_measurements": {"summary": "The valence offsets were compared with published measurements on 103 pairs, whatever face was measured, and the conduction offsets on 40, many of them derived from measured gaps. They were 0.91 and 0.93 eV off (root mean square). Half of the valence offsets were within 0.38 eV, but 19 missed by over 1 eV, and the worst by 3.9 eV. Sorted afterwards, those with a face that is said to be made neutral by a partly filled plane, or with a warning of a field, did no better than predicting no change, and those with a gap of over 6 eV were about 1.2 eV off. The work and the dipole are unchecked. About a fifth of the library was added after this comparison: most of its magnets, ordered alloys and semimetals, every crystal of over 24 atoms, and those with Pr, Nd or a noble gas.", "properties": {"valence offset": {"bar": "missed, with a mean error in a change of 0.92 eV, against a bar of 0.35 and 1.76 for predicting no change", "least_change_taken_as_resolved": "0.95 eV"}, "conduction offset": {"bar": "missed, with a mean error in a change of 0.70 eV, against a bar of 0.35 and 1.42 for predicting no change", "least_change_taken_as_resolved": "0.95 eV"}}}, "known_limit": "Our DFT code often warns that a k-mesh, which is shifted off Γ, lacks the crystal's symmetry. For 107 bulk crystals with that warning, the HSE06 gaps were within 0.1 eV of VASP's. Its effect on the slabs is untested.", "warnings": ["Nothing tests how far the two crystals would react in time, or whether this interface could be grown. Other faces, endings or oxygen contents can give very different values."], "caution": "Some of these results are doubtful; see the notes after them.", "substrate": {"formula": "HfO2", "space_group": "Fm-3m", "lattice_lengths_A": [5.038, 5.038, 5.038], "face": "(111)", "cells_in_the_ending": 1, "outer_planes_before_relaxing": "O, Hf at 0.7 Å, O at 1.5 Å, O at 2.9 Å", "on_the_relaxed_bare_face": "each element's outermost atom lies at a depth of 0.0 Å for O and 0.8 Å for Hf", "hse06_gap_eV": 5.43, "r2scan_rvv10_gap_without_spin_orbit_coupling_eV": 4.29, "spin_orbit_coupling_included": true, "bare_ionisation_energy_eV": 7.87, "bare_electron_affinity_eV": 2.43}, "film": {"formula": "Ca2ZnN2", "space_group": "I4/mmm", "lattice_lengths_A": [3.563, 3.563, 12.53], "face": "(001)", "cells_in_the_ending": 1, "outer_planes_before_relaxing": "CaN, Zn at 2.0 Å", "on_the_relaxed_bare_face": "each element's outermost atom lies at a depth of 0.0 Å for Ca, 0.2 Å for N and 2.0 Å for Zn", "note": "The lattice lengths are the unstrained crystal's, and the bare levels the strained film's.", "hse06_gap_eV": 1.6, "r2scan_rvv10_gap_without_spin_orbit_coupling_eV": 0.94, "spin_orbit_coupling_included": true, "bare_ionisation_energy_eV": 2.73, "bare_electron_affinity_eV": 1.13}, "fit": "5 cells of Ca₂ZnN₂(001) on 6 of HfO₂(111), with [010] along [10-1], in 65.9 Å² and 226 atoms; the film is strained by +3.9% and +0.0% in the plane and −0.7% along its normal", "values": {"valence_offset_eV": 3.62, "conduction_offset_eV": -0.22, "work_of_separation_J_per_m2": 0.97, "shortest_distance_across_A": 1.97, "interface_dipole_eV": -1.52, "alignment": "straddling (type I), with the lower conduction edge in Ca₂ZnN₂ and the higher valence edge in Ca₂ZnN₂"}, "standard_errors": {}, "definitions": {"valence_offset_eV": "The film's valence edge less the substrate's.", "conduction_offset_eV": "The film's conduction edge less the substrate's.", "work_of_separation_J_per_m2": "The energy to part the interface into two relaxed slabs, with the film still strained.", "shortest_distance_across_A": "The shortest distance between an atom of the substrate and one of the film.", "interface_dipole_eV": "How far joining raises the film's levels against the substrate's, from where a common vacuum level puts them."}, "search": ["the learned potential PET-MAD, with D3's dispersion, relaxed 32 placings, and has a work of separation of 0.99 J/m² for this one", "HfO₂ ends, before relaxing and in one cell of its face, in O, Hf at 0.7 Å, O at 1.5 Å, O at 2.9 Å", "Ca₂ZnN₂ ends, before relaxing and in one cell of its face, in CaN, Zn at 2.0 Å"], "other_endings": [], "bonding": "shortest distance across 1.97 Å (N–Hf, the film's atom first); contacts within 1.17 times their covalent radii and 0.7 Å of both atoms' shortest: N–Hf 1.5 per nm² at 1.97 Å, Ca–O 6.1 per nm² at 2.27–2.53 Å, Ca–Hf 1.5 per nm² at 3.58 Å", "structure": {"cell_A": [[3.562, 0.0, 0.0], [0.0, 18.511, 0.0], [0.0, 0.0, 57.6]], "symbols": "O Hf O O Hf O O Hf O O Hf O O Hf O O Hf O O Hf O O Hf O O Hf O O Hf O O Hf O O Hf O O Hf O O Hf O O Hf O O Hf O O Hf O O Hf O O Hf O O Hf O O Hf O O Hf O O Hf O O Hf O O Hf O O Hf O O Hf O O Hf O O Hf O O Hf O O Hf O O Hf O O Hf O O Hf O O Hf O O Hf O O Hf O O Hf O O Hf O O Hf O O Hf O O Hf O Ca N Zn N Ca Ca N Zn N Ca Ca N Zn N Ca Ca N Zn N Ca Ca N Zn N Ca Ca N Zn N Ca Ca N Zn N Ca Ca N Zn N Ca Ca N Zn N Ca Ca N Zn N Ca Ca N Zn N Ca Ca N Zn N Ca Ca N Zn N Ca Ca N Zn N Ca Ca N Zn N Ca Ca N Zn N Ca Ca N Zn N Ca Ca N Zn N Ca Ca N Zn N Ca Ca N Zn N Ca", "substrate_atoms": 126, "positions_from_the_learned_potential_A": [[0.0, 2.06, 6.66], [3.56, 18.5, 7.46], [1.78, 1.03, 8.19], [0.0, 18.51, 9.59], [1.78, 1.03, 10.34], [3.56, 2.06, 11.06], [1.78, 1.03, 12.53], [0.0, 2.06, 13.26], [-0.0, 0.0, 13.99], [0.0, 2.06, 15.44], [-0.0, 0.0, 16.17], [1.78, 1.03, 16.89], [-0.0, 0.0, 18.35], [1.78, 1.03, 19.08], [0.0, 2.06, 19.8], [1.79, 1.04, 21.33], [3.55, 2.07, 21.97], [0.05, 18.42, 22.76], [3.45, 2.0, 24.12], [0.11, 0.07, 24.89], [1.53, 1.34, 25.9], [1.78, 5.14, 6.66], [1.78, 3.08, 7.46], [0.0, 4.11, 8.19], [1.78, 3.08, 9.59], [3.56, 4.11, 10.34], [1.78, 5.14, 11.06], [3.56, 4.11, 12.53], [1.78, 5.14, 13.26], [1.78, 3.09, 13.99], [1.78, 5.14, 15.44], [1.78, 3.09, 16.17], [3.56, 4.11, 16.89], [1.78, 3.09, 18.35], [-0.0, 4.11, 19.08], [1.78, 5.14, 19.8], [3.54, 4.08, 21.27], [1.76, 5.13, 21.93], [1.73, 3.13, 22.77], [1.77, 5.23, 24.13], [1.75, 3.14, 24.87], [3.54, 4.14, 25.6], [0.0, 8.23, 6.66], [3.56, 6.16, 7.46], [1.78, 7.2, 8.19], [0.0, 6.17, 9.59], [1.78, 7.2, 10.34], [3.56, 8.23, 11.06], [1.78, 7.2, 12.53], [0.0, 8.23, 13.26], [-0.0, 6.17, 13.99], [0.0, 8.23, 15.44], [-0.0, 6.17, 16.17], [1.78, 7.2, 16.89], [-0.0, 6.17, 18.35], [1.78, 7.2, 19.08], [0.0, 8.23, 19.8], [1.78, 7.24, 21.29], [3.56, 8.23, 21.93], [3.55, 6.15, 22.67], [0.01, 8.18, 24.12], [3.55, 6.17, 24.76], [1.77, 7.19, 25.76], [1.78, 11.31, 6.66], [1.78, 9.25, 7.46], [0.0, 10.28, 8.19], [1.78, 9.25, 9.59], [3.56, 10.28, 10.34], [1.78, 11.31, 11.06], [3.56, 10.28, 12.53], [1.78, 11.31, 13.26], [1.78, 9.26, 13.99], [1.78, 11.31, 15.44], [1.78, 9.26, 16.17], [3.56, 10.28, 16.89], [1.78, 9.26, 18.35], [3.56, 10.28, 19.08], [1.78, 11.31, 19.8], [0.0, 10.27, 21.27], [1.79, 11.3, 21.96], [1.79, 9.3, 22.77], [1.79, 11.32, 24.27], [1.8, 9.2, 24.86], [0.04, 10.13, 25.76], [0.0, 14.4, 6.66], [3.56, 12.33, 7.46], [1.78, 13.37, 8.19], [0.0, 12.34, 9.59], [1.78, 13.37, 10.34], [3.56, 14.4, 11.06], [1.78, 13.37, 12.53], [0.0, 14.4, 13.26], [-0.0, 12.34, 13.99], [0.0, 14.4, 15.44], [-0.0, 12.34, 16.17], [1.78, 13.37, 16.89], [-0.0, 12.34, 18.35], [1.78, 13.37, 19.08], [0.0, 14.4, 19.8], [1.79, 13.43, 21.36], [0.0, 14.43, 21.99], [0.01, 12.28, 22.76], [0.01, 14.33, 24.19], [0.01, 12.33, 24.84], [1.74, 13.4, 25.82], [1.78, 17.48, 6.66], [1.78, 15.42, 7.46], [0.0, 16.45, 8.19], [1.78, 15.42, 9.59], [3.56, 16.45, 10.34], [1.78, 17.48, 11.06], [3.56, 16.45, 12.53], [1.78, 17.48, 13.26], [1.78, 15.43, 13.99], [1.78, 17.48, 15.44], [1.78, 15.43, 16.17], [3.56, 16.45, 16.89], [1.78, 15.43, 18.35], [-0.0, 16.45, 19.08], [1.78, 17.48, 19.8], [0.02, 16.41, 21.28], [1.81, 17.49, 21.96], [1.8, 15.54, 22.88], [1.85, 17.64, 24.38], [1.84, 15.42, 24.96], [0.1, 16.39, 25.77], [2.69, 15.22, 50.94], [0.91, 13.37, 50.72], [0.91, 13.37, 48.89], [0.91, 13.36, 47.07], [2.69, 15.22, 46.88], [0.91, 13.37, 44.73], [2.69, 11.51, 44.53], [2.69, 15.22, 42.7], [2.69, 15.22, 40.88], [0.91, 13.37, 40.67], [2.69, 15.22, 38.51], [0.91, 13.37, 38.3], [0.91, 13.37, 36.48], [0.91, 13.37, 34.65], [2.69, 15.22, 34.45], [0.89, 13.36, 32.3], [2.72, 11.54, 32.14], [2.63, 15.17, 30.33], [2.57, 15.07, 28.53], [0.95, 13.4, 28.14], [2.69, 11.51, 50.94], [0.91, 9.66, 50.72], [0.91, 9.66, 48.89], [0.91, 9.66, 47.07], [2.69, 11.51, 46.88], [0.91, 9.66, 44.73], [2.69, 7.81, 44.53], [2.69, 11.51, 42.7], [2.69, 11.51, 40.88], [0.91, 9.66, 40.67], [2.69, 11.51, 38.51], [0.91, 9.66, 38.3], [0.91, 9.66, 36.48], [0.91, 9.66, 34.65], [2.69, 11.51, 34.45], [0.92, 9.65, 32.29], [2.67, 7.84, 32.15], [2.5, 11.51, 30.34], [2.19, 11.39, 28.56], [0.38, 9.87, 28.13], [2.69, 7.81, 50.94], [0.91, 5.96, 50.72], [0.91, 5.96, 48.89], [0.91, 5.96, 47.07], [2.69, 7.81, 46.88], [0.91, 5.96, 44.73], [2.69, 4.11, 44.53], [2.69, 7.81, 42.7], [2.69, 7.81, 40.88], [0.91, 5.96, 40.67], [2.69, 7.81, 38.51], [0.91, 5.96, 38.3], [0.91, 5.96, 36.48], [0.91, 5.96, 34.65], [2.69, 7.81, 34.45], [0.93, 5.94, 32.27], [2.73, 4.12, 32.12], [2.95, 7.75, 30.36], [3.43, 7.56, 28.64], [1.65, 6.19, 28.06], [2.69, 4.11, 50.94], [0.91, 2.26, 50.72], [0.91, 2.26, 48.89], [0.91, 2.26, 47.07], [2.69, 4.11, 46.88], [0.91, 2.26, 44.73], [2.69, 0.41, 44.53], [2.69, 4.11, 42.7], [2.69, 4.11, 40.88], [0.91, 2.26, 40.67], [2.69, 4.11, 38.51], [0.91, 2.26, 38.3], [0.91, 2.26, 36.48], [0.91, 2.26, 34.65], [2.69, 4.11, 34.45], [0.89, 2.25, 32.28], [2.68, 0.41, 32.12], [2.58, 3.98, 30.3], [2.26, 3.73, 28.55], [0.69, 1.98, 28.12], [2.69, 0.41, 50.94], [0.91, 17.07, 50.72], [0.91, 17.07, 48.89], [0.91, 17.07, 47.07], [2.69, 0.41, 46.88], [0.91, 17.07, 44.73], [2.69, 15.22, 44.53], [2.69, 0.41, 42.7], [2.69, 0.41, 40.88], [0.91, 17.07, 40.67], [2.69, 0.41, 38.51], [0.91, 17.07, 38.3], [0.91, 17.07, 36.48], [0.91, 17.07, 34.65], [2.69, 0.41, 34.45], [0.9, 17.06, 32.29], [2.7, 15.23, 32.14], [2.65, 0.28, 30.3], [2.62, 0.1, 28.5], [0.71, 16.87, 28.18]], "relaxed_positions_A": [[0.0, 2.06, 6.66], [3.56, 18.5, 7.46], [1.78, 1.03, 8.19], [0.0, 18.51, 9.59], [1.78, 1.03, 10.34], [3.56, 2.06, 11.06], [1.78, 1.03, 12.53], [0.0, 2.06, 13.26], [0.0, 0.0, 13.99], [0.0, 2.06, 15.44], [0.0, 0.0, 16.17], [1.78, 1.03, 16.89], [0.0, 0.0, 18.35], [1.78, 1.03, 19.08], [0.0, 2.06, 19.8], [1.8, 1.02, 21.28], [3.55, 2.0, 21.99], [0.08, 18.46, 22.72], [3.46, 2.04, 24.12], [0.2, 0.02, 24.92], [1.47, 1.39, 25.94], [1.78, 5.14, 6.66], [1.78, 3.08, 7.46], [0.0, 4.11, 8.19], [1.78, 3.08, 9.59], [3.56, 4.11, 10.34], [1.78, 5.14, 11.06], [3.56, 4.11, 12.53], [1.78, 5.14, 13.26], [1.78, 3.09, 13.99], [1.78, 5.14, 15.44], [1.78, 3.09, 16.17], [3.56, 4.11, 16.89], [1.78, 3.09, 18.35], [0.0, 4.11, 19.08], [1.78, 5.14, 19.8], [3.54, 4.11, 21.26], [1.76, 5.1, 21.95], [1.73, 3.08, 22.71], [1.75, 5.16, 24.07], [1.73, 3.12, 24.84], [3.55, 4.19, 25.63], [0.0, 8.23, 6.66], [3.56, 6.16, 7.46], [1.78, 7.2, 8.19], [0.0, 6.17, 9.59], [1.78, 7.2, 10.34], [3.56, 8.23, 11.06], [1.78, 7.2, 12.53], [0.0, 8.23, 13.26], [0.0, 6.17, 13.99], [0.0, 8.23, 15.44], [0.0, 6.17, 16.17], [1.78, 7.2, 16.89], [0.0, 6.17, 18.35], [1.78, 7.2, 19.08], [0.0, 8.23, 19.8], [1.76, 7.17, 21.22], [3.54, 8.21, 21.97], [3.53, 6.19, 22.68], [-0.02, 8.22, 24.11], [3.52, 6.15, 24.78], [1.7, 7.13, 25.65], [1.78, 11.31, 6.66], [1.78, 9.25, 7.46], [0.0, 10.28, 8.19], [1.78, 9.25, 9.59], [3.56, 10.28, 10.34], [1.78, 11.31, 11.06], [3.56, 10.28, 12.53], [1.78, 11.31, 13.26], [1.78, 9.26, 13.99], [1.78, 11.31, 15.44], [1.78, 9.26, 16.17], [3.56, 10.28, 16.89], [1.78, 9.26, 18.35], [3.56, 10.28, 19.08], [1.78, 11.31, 19.8], [-0.01, 10.47, 21.4], [1.77, 11.39, 22.07], [1.76, 9.19, 22.66], [1.85, 11.18, 24.15], [1.76, 9.18, 24.81], [0.1, 10.09, 25.82], [0.0, 14.4, 6.66], [3.56, 12.33, 7.46], [1.78, 13.37, 8.19], [0.0, 12.34, 9.59], [1.78, 13.37, 10.34], [3.56, 14.4, 11.06], [1.78, 13.37, 12.53], [0.0, 14.4, 13.26], [0.0, 12.34, 13.99], [0.0, 14.4, 15.44], [0.0, 12.34, 16.17], [1.78, 13.37, 16.89], [0.0, 12.34, 18.35], [1.78, 13.37, 19.08], [0.0, 14.4, 19.8], [1.8, 13.31, 21.24], [0.02, 14.48, 21.95], [0.04, 12.66, 23.04], [0.1, 14.41, 25.31], [0.03, 12.28, 25.09], [1.83, 12.8, 26.09], [1.78, 17.48, 6.66], [1.78, 15.42, 7.46], [0.0, 16.45, 8.19], [1.78, 15.42, 9.59], [3.56, 16.45, 10.34], [1.78, 17.48, 11.06], [3.56, 16.45, 12.53], [1.78, 17.48, 13.26], [1.78, 15.43, 13.99], [1.78, 17.48, 15.44], [1.78, 15.43, 16.17], [3.56, 16.45, 16.89], [1.78, 15.43, 18.35], [0.0, 16.45, 19.08], [1.78, 17.48, 19.8], [0.03, 16.46, 21.27], [1.84, 17.43, 22.11], [1.81, 15.36, 22.75], [1.9, 17.72, 24.25], [1.93, 15.25, 26.14], [0.18, 16.85, 26.13], [2.52, 15.12, 51.0], [0.74, 13.27, 50.78], [0.74, 13.27, 48.96], [0.74, 13.27, 47.14], [2.52, 15.12, 46.94], [0.74, 13.27, 44.8], [2.52, 11.42, 44.59], [2.52, 15.12, 42.77], [2.52, 15.12, 40.94], [0.74, 13.27, 40.74], [2.52, 15.12, 38.57], [0.74, 13.27, 38.37], [0.74, 13.27, 36.54], [0.74, 13.27, 34.72], [2.52, 15.12, 34.51], [0.73, 13.23, 32.29], [2.49, 11.44, 32.23], [2.32, 15.16, 30.0], [2.0, 15.19, 28.11], [1.31, 12.73, 28.29], [2.52, 11.42, 51.0], [0.74, 9.57, 50.78], [0.74, 9.57, 48.96], [0.74, 9.56, 47.14], [2.52, 11.42, 46.94], [0.74, 9.56, 44.8], [2.52, 7.71, 44.59], [2.52, 11.42, 42.77], [2.52, 11.42, 40.94], [0.74, 9.56, 40.74], [2.52, 11.42, 38.57], [0.74, 9.57, 38.37], [0.74, 9.56, 36.54], [0.74, 9.57, 34.72], [2.52, 11.42, 34.51], [0.77, 9.52, 32.38], [2.53, 7.72, 32.19], [2.74, 11.3, 30.45], [3.07, 11.34, 28.69], [0.6, 9.28, 28.16], [2.52, 7.71, 51.0], [0.74, 5.86, 50.78], [0.74, 5.86, 48.96], [0.74, 5.86, 47.14], [2.52, 7.71, 46.94], [0.74, 5.86, 44.8], [2.52, 4.01, 44.59], [2.52, 7.71, 42.77], [2.52, 7.71, 40.94], [0.74, 5.86, 40.74], [2.52, 7.71, 38.57], [0.74, 5.86, 38.37], [0.74, 5.86, 36.54], [0.74, 5.86, 34.72], [2.52, 7.71, 34.51], [0.74, 5.85, 32.36], [2.53, 4.0, 32.18], [2.53, 7.68, 30.37], [2.5, 7.64, 28.56], [0.82, 5.79, 28.23], [2.52, 4.01, 51.0], [0.74, 2.16, 50.78], [0.74, 2.16, 48.96], [0.74, 2.16, 47.14], [2.52, 4.01, 46.94], [0.74, 2.16, 44.8], [2.52, 0.31, 44.59], [2.52, 4.01, 42.77], [2.52, 4.01, 40.94], [0.74, 2.16, 40.74], [2.52, 4.01, 38.57], [0.74, 2.16, 38.37], [0.74, 2.16, 36.54], [0.74, 2.16, 34.72], [2.52, 4.01, 34.51], [0.73, 2.2, 32.37], [2.51, 0.29, 32.23], [2.49, 4.0, 30.35], [2.45, 4.01, 28.54], [0.7, 2.26, 28.16], [2.52, 0.31, 51.0], [0.74, 16.97, 50.78], [0.74, 16.97, 48.96], [0.74, 16.97, 47.14], [2.52, 0.31, 46.94], [0.74, 16.97, 44.8], [2.52, 15.12, 44.59], [2.52, 0.31, 42.77], [2.52, 0.31, 40.94], [0.74, 16.97, 40.74], [2.52, 0.31, 38.57], [0.74, 16.97, 38.37], [0.74, 16.97, 36.54], [0.74, 16.97, 34.72], [2.52, 0.31, 34.51], [0.72, 17.02, 32.3], [2.5, 15.13, 31.81], [2.46, 0.39, 30.43], [2.37, 0.39, 28.64], [0.55, 17.37, 28.31]], "largest_force_eV_per_A": 0.048}, "notes_on_the_results": {"warnings": ["The joined cell has rearranged, moving an atom of Hf in HfO₂ by 1.3 Å, and another search could end elsewhere."]}, "run_times": ["structure search with the learned potential PET-MAD and D3 (226 atoms): 476 s on 16 vCPUs (AMD EPYC).", "r²SCAN+rVV10 potentials and edges of a bulk crystal in our DFT code, 2 runs (3 to 5 atoms): 7 s each on 16 vCPUs (Intel Xeon).", "HSE06 band edges of a bulk crystal in our DFT code, 2 runs (3 to 5 atoms): 6 to 8 s each on 16 vCPUs (AMD EPYC, Intel Xeon).", "r²SCAN+rVV10 relaxation of a slab in our DFT code, 5 runs (100 to 226 atoms): 187 to 4,041 s each on 16 vCPUs (AMD EPYC, Intel Xeon).", "r²SCAN+rVV10 single point of a slab in our DFT code, 3 runs (100 to 226 atoms): 61 to 564 s each on 16 vCPUs (AMD EPYC, Intel Xeon)."]}